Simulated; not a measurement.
{"series": "Rh clusters on chlorinated monoclinic HfO₂(-111), with 2.3 terminal Cl and 6.9 bridging Cl per nm²", "what_changes": "the number of atoms", "about": "These values are gathered from the members' own records, and the series may have further members that aren't given here. A pair of members is compared in the methods that have both. The methods disagree on it if two put it in opposite orders, each by more than any stated margin, and it's otherwise too close to tell if one is within that margin. Signs are counted likewise. A percentage is null where the mean size is within the margin. Agreement between methods doesn't show that they're right.", "quantities": [{"quantity": "energy per atom over the bulk metal, in eV", "methods_and_checks": ["Slab DFT in our DFT code, on the lowest flat and heaped clusters that a search with learned potentials and DFT found. Each semilocal method relaxed those, and any hybrid's or VASP's values are single points. A positive binding is a gain. One that breaks or much stretches a bond of the slab counts as reacted, and is used only where no other was found, or where most clusters react. A cluster is heaped if an atom sits on top of others, or stands over 1.2 Å above one and clearly further from the slab, so an upright one counts. Any other is called flat, and can be tilted, puckered or even three-dimensional. Either may be a saddle. This method missed our own marks against measurements. In r²SCAN+rVV10, dimers' binding on metals had a median error of 47% (0.09 eV; always guessing the measured median gives 34%), too strong in 6 of 14, with the right sign in 10 of 11 changes over 0.1 eV. Lone atoms' binding, nearly all on metals, had a median error of 26% (0.53 eV; always guessing the measured median gives 15%), too strong in 21 of 26, with the right sign in 48 of 62 changes over 0.1 eV. Whether the flat cluster of six is the lower gave the observed wetting in 50 of 59 pairs, and wrongly said 'wets' in 9 and 'does not wet' in 0, while guessing that metals alone are wetted gets 50. No nitride, silica or passivated face was among these. The search can miss a form's lowest cluster, and the slab, its mesh or a sheet's cell can be too small. A search of twice the effort from another seed, on 25 random pairs whose surface mostly stays intact, ended over 0.1 eV lower for 8 of 129 structures and as much higher for 1 (by at most 1.2 eV, or 11% of that one's binding against free atoms). It found 6 forms that the first hadn't, and missed 3. With a denser mesh (and a metal one layer thicker) or a wider sheet, the binding per atom of 12 clusters of four against free atoms moved by at most 0.09 eV (2%). Heaped less flat moved by at most 0.11 eV (10% of its mean size), but for one case whose new search missed the lowest heap, by 2.0 eV."], "members": [{"member": "2 atoms", "note": "The surface reacts, and a lower structure may well have been missed.", "r²SCAN+rVV10": 2.03, "PBEsol": 1.92, "rev-vdW-DF2": 2.01}, {"member": "3 atoms", "note": "The surface reacts, and a lower structure may well have been missed.", "r²SCAN+rVV10": 1.64, "PBEsol": 1.64, "rev-vdW-DF2": 1.67}], "agreement": {"margin": 0.04, "all methods": {"on_each_member's_sign": {"agree": 2, "disagree": 0}, "on_each_pair's_order": {"agree": 1, "disagree": 0}}, "PBEsol against r²SCAN+rVV10": {"on_each_member's_sign": {"agree": 2, "disagree": 0}, "on_each_pair's_order": {"agree": 1, "disagree": 0}, "mean_difference": -0.055, "mean_absolute_difference_as_percent_of_the_mean_size": 3.0, "mean_absolute_difference_in_changes_between_members_as_percent_of_their_mean_size": 28.2}, "rev-vdW-DF2 against r²SCAN+rVV10": {"on_each_member's_sign": {"agree": 2, "disagree": 0}, "on_each_pair's_order": {"agree": 1, "disagree": 0}, "mean_difference": 0.005, "mean_absolute_difference_as_percent_of_the_mean_size": 1.4, "mean_absolute_difference_in_changes_between_members_as_percent_of_their_mean_size": 12.8}}}]}